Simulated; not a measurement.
{"formula": "Rb3VO3Se", "space_group": "P2_1/m", "property": "orbital make-up of the electronic states", "method": {"name": "r²SCAN, with Löwdin's projections of the states", "program": "our DFT code", "known_error": "In our tests on 61 crystals, our DFT code and VASP agreed within 0.05 eV on a centre and 1 point on a share nine times in ten, but another choice of orbitals often changes a share by 10 to 60% of itself, and typically moves a centre by 0.1 eV, or by 0.3 for an early metal's d and 0.7 for a metal's p."}, "notes": ["Our DFT code projects the states on free atoms' orbitals, made orthogonal by Löwdin's method, and our own script averages over energy, so counts and shares are approximate.", "A shell's centre is the mean energy of the middle 80% of its filled states, over all its element's atoms, and its marks are the means around their 10% and 90% points. Its count includes its share of the bonds, so a formally empty shell has one too.", "What a shell has below the lowest energy that is counted, as in the 2s bands of N, O and F, is left out, so its count can be short.", "Energies are from the valence-band top, and states are counted down to −12 eV, or −17 for Rb 4p. A shell may have gaps between its marks, so its centre is a mean and needn't be a level. Weight in a distant band can pull a mark far out, and the centre too.", "The shares of the highest filled and the lowest empty state are means over any states that are degenerate with them. Those within 0.3 eV can differ, since a flatter band nearby can outweigh that state.", "The rest of the states lies in shells that aren't named, such as most elements' outer s, or in no orbital, as between the atoms. Most metals' empty p shells aren't projected on, so their neighbours' counts and shares take in part of that weight.", "These states are calculated without spin–orbit coupling, which would split Rb 4p and Se 4p.", "The remaining notes are on the crystal's structure and ground state.", "In a chromate or an alkali metal's vanadate, the gap in r²SCAN can be too wide, as four were by 15 to 23% in our tests."], "values": {"filled_shells": {"Rb 4p": {"electrons_per_atom": 6.0, "centre_eV": -9.99, "lower_mark_eV": -10.3, "upper_mark_eV": -9.8}, "V 3d": {"electrons_per_atom": 3.1, "centre_eV": -3.19, "lower_mark_eV": -3.6, "upper_mark_eV": -2.1}, "O 2p": {"electrons_per_atom": 4.9, "centre_eV": -2.45, "lower_mark_eV": -3.5, "upper_mark_eV": -1.1}, "Se 4p": {"electrons_per_atom": 5.1, "centre_eV": -0.7, "lower_mark_eV": -1.8, "upper_mark_eV": -0.1}}, "shares_within_0.3_eV_of_the_valence_band_top_percent": {"Se 4p": 79, "O 2p": 15, "V 3d": 1, "the rest": 4}, "shares_within_0.3_eV_of_the_conduction_band_bottom_percent": {"V 3d": 66, "O 2p": 22, "Se 4p": 4, "the rest": 8}, "shares_of_the_highest_filled_state_percent": {"Se 4p": 82, "O 2p": 14, "V 3d": 2, "the rest": 2}, "shares_of_the_lowest_empty_state_percent": {"V 3d": 64, "O 2p": 19, "Se 4p": 3, "the rest": 14}}, "structure": {"cell": {"a": 6.908, "b": 6.125, "c": 9.35, "beta": 102.79}, "sites": [["Rb", "2e", 0.175, 0.25, 0.0332], ["Rb", "2e", 0.2557, 0.25, 0.4997], ["Rb", "2e", 0.7182, 0.25, 0.2326], ["V", "2e", 0.8118, 0.25, 0.7054], ["O", "2e", 0.6971, 0.25, 0.5262], ["O", "4f", 0.0473, 0.5243, 0.2515], ["Se", "2e", 0.5693, 0.25, 0.8509]], "relaxed_in": "r²SCAN", "starting_structure": "a guess, made by putting other elements into another crystal's structure, and relaxing or resizing it with learned potentials"}, "ground_state": {"method": "r²SCAN", "program": "our DFT code", "energy_above_hull_meV_per_atom": 0, "magnetic_order": "none"}, "notes_on_the_results": {"notes": ["The highest energy at which Rb 4p holds most of the states is −9.65 eV, and the next band begins 6.00 eV above that."]}, "run_times": {"this_property": ["Our DFT code, r²SCAN single point with density of states (16 atoms, 48 k-points, 486-point k-mesh for the density of states): 49 s on 16 vCPUs (Intel Xeon)."]}}